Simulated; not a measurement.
{"material": "Fm-3m Na₂S(111) on F-43m AlAs(110)", "family": "junctions of semiconductors and insulators", "design": {"substrate": "AlAs", "film": "Na2S", "fit": 1}, "method": "One abrupt interface between two stoichiometric slabs in vacuum, at 0 K, with the film strained to the substrate. Indices are on the axes of each space group's standard setting. Each crystal was relaxed beforehand in r²SCAN+rVV10 in VASP. The learned potential PET-MAD ranked its faces and endings, and with D3 chose the arrangement, and but for magnetic metals and some other magnets set the film's thinning and inner displacements and each slab's far face, which DFT holds as they are. r²SCAN+rVV10 in our DFT code (PAW, 480 eV, dipole correction) relaxed up to 6 Å on each side of the interface, and the same atoms of each slab alone, for up to three pairs of endings. The values are those of the pair with the highest work of separation less the cost of its two cuts, which is the potential's less what the bare slabs gain in DFT. Band edges are those of the unstrained bulk crystals in HSE06, plus any spin–orbit shift from r²SCAN in VASP, lined up by the atoms' potentials in each slab's middle, and followed to the interface along any field there.", "check_against_measurements": {"summary": "The valence offsets were compared with published measurements on 103 pairs, whatever face was measured, and the conduction offsets on 40, many of them derived from measured gaps. They were 0.91 and 0.93 eV off (root mean square). Half of the valence offsets were within 0.38 eV, but 19 missed by over 1 eV, and the worst by 3.9 eV. Sorted afterwards, those with a face that is said to be made neutral by a partly filled plane, or with a warning of a field, did no better than predicting no change, and those with a gap of over 6 eV were about 1.2 eV off. The work and the dipole are unchecked. About a fifth of the library was added after this comparison: most of its magnets, ordered alloys and semimetals, every crystal of over 24 atoms, and those with Pr, Nd or a noble gas.", "properties": {"valence offset": {"bar": "missed, with a mean error in a change of 0.92 eV, against a bar of 0.35 and 1.76 for predicting no change", "least_change_taken_as_resolved": "0.95 eV"}, "conduction offset": {"bar": "missed, with a mean error in a change of 0.70 eV, against a bar of 0.35 and 1.42 for predicting no change", "least_change_taken_as_resolved": "0.95 eV"}}}, "known_limit": "Our DFT code often warns that a k-mesh, which is shifted off Γ, lacks the crystal's symmetry. For 107 bulk crystals with that warning, the HSE06 gaps were within 0.1 eV of VASP's. Its effect on the slabs is untested.", "warnings": ["Nothing tests how far the two crystals would react in time, or whether this interface could be grown. Other faces, endings or oxygen contents can give very different values."], "caution": "Some of these results are doubtful; see the notes after them.", "substrate": {"formula": "AlAs", "space_group": "F-43m", "lattice_lengths_A": [5.667, 5.667, 5.667], "face": "(110)", "cells_in_the_ending": 1, "outer_planes_before_relaxing": "AlAs, AlAs at 2.0 Å", "on_the_relaxed_bare_face": "each element's outermost atom lies at a depth of 0.0 Å for As and 0.7 Å for Al", "hse06_gap_eV": 1.98, "r2scan_rvv10_gap_without_spin_orbit_coupling_eV": 1.76, "spin_orbit_coupling_included": true, "bare_ionisation_energy_eV": 5.76, "bare_electron_affinity_eV": 3.78}, "film": {"formula": "Na2S", "space_group": "Fm-3m", "lattice_lengths_A": [6.476, 6.476, 6.476], "face": "(111)", "cells_in_the_ending": 1, "outer_planes_before_relaxing": "Na, S at 0.9 Å, Na at 1.9 Å", "on_the_relaxed_bare_face": "each element's outermost atom lies at a depth of 0.0 Å for Na and 0.9 Å for S", "note": "The lattice lengths are the unstrained crystal's, and the bare levels the strained film's.", "hse06_gap_eV": 3.59, "r2scan_rvv10_gap_without_spin_orbit_coupling_eV": 3.07, "spin_orbit_coupling_included": false, "bare_ionisation_energy_eV": 4.6, "bare_electron_affinity_eV": 1.02}, "fit": "5 cells of Na₂S(111) on 4 of AlAs(110), with [1-21] along [1-10], in 90.8 Å² and 147 atoms; the film is strained by +1.1% and −1.0% in the plane and +0.1% along its normal", "values": {"valence_offset_eV": -0.92, "conduction_offset_eV": 0.68, "work_of_separation_J_per_m2": 0.38, "shortest_distance_across_A": 2.3, "interface_dipole_eV": -2.08, "alignment": "straddling (type I), with the lower conduction edge in AlAs and the higher valence edge in AlAs"}, "standard_errors": {}, "definitions": {"valence_offset_eV": "The film's valence edge less the substrate's.", "conduction_offset_eV": "The film's conduction edge less the substrate's.", "work_of_separation_J_per_m2": "The energy to part the interface into two relaxed slabs, with the film still strained.", "shortest_distance_across_A": "The shortest distance between an atom of the substrate and one of the film.", "interface_dipole_eV": "How far joining raises the film's levels against the substrate's, from where a common vacuum level puts them."}, "search": ["the learned potential PET-MAD, with D3's dispersion, relaxed 32 placings, and has a work of separation of 0.38 J/m² for this one", "AlAs ends, before relaxing and in one cell of its face, in AlAs, AlAs at 2.0 Å", "Na₂S ends, before relaxing and in one cell of its face, in Na, S at 0.9 Å, Na at 1.9 Å"], "other_endings": [], "bonding": "shortest distance across 2.30 Å (S–Al, the film's atom first); contacts within 1.17 times their covalent radii and 0.7 Å of both atoms' shortest: S–Al 1.1 per nm² at 2.30 Å, Na–As 4.4 per nm² at 2.80–2.99 Å", "structure": {"cell_A": [[-8.015, 0.0, 0.0], [-4.007, -11.334, 0.0], [0.0, 0.0, 50.4]], "symbols": "Al As Al As Al As Al As Al As Al As Al As Al As Al As Al As Al As Al As Al As Al As Al As Al As Al As Al As Al As Al As Al As Al As Al As Al As Al As Al As Al As Al As Al As Al As Al As Al As Al As Al As Al As Al As Na S Na Na S Na Na S Na Na S Na Na S Na Na S Na Na S Na Na S Na Na S Na Na S Na Na S Na Na S Na Na S Na Na S Na Na S Na Na S Na Na S Na Na S Na Na S Na Na S Na Na S Na Na S Na Na S Na Na S Na Na S Na", "substrate_atoms": 72, "positions_from_the_learned_potential_A": [[-8.02, -6.1, 7.98], [-6.01, -1.59, 7.3], [-6.01, -2.82, 9.42], [-8.02, -4.24, 9.53], [-8.01, -5.68, 11.54], [-6.01, -1.44, 11.5], [-6.01, -2.83, 13.52], [-8.01, -4.25, 13.52], [-8.01, -5.67, 15.52], [-6.01, -1.42, 15.52], [-6.01, -2.83, 17.53], [-8.01, -4.25, 17.53], [-8.01, -5.68, 19.5], [-6.01, -1.43, 19.55], [-6.01, -2.82, 21.6], [-8.01, -4.24, 21.52], [-8.03, -6.07, 23.07], [-6.01, -1.6, 23.75], [-4.01, -6.1, 7.98], [-2.01, -1.59, 7.3], [-2.0, -2.82, 9.42], [-4.01, -4.24, 9.53], [-4.01, -5.68, 11.54], [-2.0, -1.44, 11.5], [-2.0, -2.83, 13.52], [-4.01, -4.25, 13.52], [-4.01, -5.67, 15.52], [-2.0, -1.42, 15.52], [-2.0, -2.83, 17.53], [-4.01, -4.25, 17.53], [-4.01, -5.68, 19.5], [-2.0, -1.44, 19.55], [-2.01, -2.83, 21.58], [-4.02, -4.24, 21.51], [-4.0, -6.09, 23.04], [-2.02, -1.56, 23.68], [-4.01, -0.43, 7.98], [-6.01, -7.25, 7.3], [-6.01, -8.49, 9.42], [-8.02, -9.91, 9.53], [-4.01, -0.01, 11.54], [-6.01, -7.11, 11.5], [-6.01, -8.5, 13.52], [-8.01, -9.92, 13.52], [-8.01, -11.33, 15.52], [-6.01, -7.08, 15.52], [-6.01, -8.5, 17.53], [-8.01, -9.92, 17.53], [-4.0, -0.02, 19.49], [-6.01, -7.11, 19.56], [-6.01, -8.47, 21.62], [-8.01, -9.91, 21.5], [-4.03, -0.41, 23.05], [-6.02, -7.23, 23.76], [-8.02, -0.43, 7.98], [-10.02, -7.25, 7.3], [-10.02, -8.49, 9.42], [-4.01, -9.91, 9.53], [-8.01, -0.01, 11.54], [-10.02, -7.11, 11.5], [-10.02, -8.5, 13.52], [-4.01, -9.92, 13.52], [-4.01, -11.33, 15.52], [-10.02, -7.08, 15.52], [-10.02, -8.5, 17.53], [-4.01, -9.92, 17.53], [-0.01, -0.01, 19.5], [-10.02, -7.1, 19.54], [-10.02, -8.51, 21.56], [-4.02, -9.91, 21.52], [-8.01, -0.41, 23.09], [-10.03, -7.28, 23.67], [-1.56, -2.44, 43.1], [-2.89, -0.17, 42.26], [-8.24, -9.24, 41.28], [-2.89, -0.18, 39.44], [-8.24, -9.24, 38.51], [-1.56, -2.44, 37.57], [-8.24, -9.24, 35.7], [-1.56, -2.44, 34.77], [-2.9, -0.17, 33.83], [-1.56, -2.44, 31.96], [-2.89, -0.17, 31.07], [-8.25, -9.25, 30.08], [-2.88, -0.17, 28.19], [-0.24, -0.15, 27.27], [-1.59, -2.48, 26.4], [-5.56, -4.71, 43.1], [-6.9, -2.44, 42.26], [-0.23, -0.17, 41.28], [-6.9, -2.44, 39.44], [-0.23, -0.17, 38.51], [-5.57, -4.71, 37.57], [-0.22, -0.17, 35.7], [-5.57, -4.71, 34.77], [-6.91, -2.44, 33.83], [-5.57, -4.71, 31.96], [-6.92, -2.44, 31.06], [-0.24, -0.17, 30.06], [-6.91, -2.45, 28.21], [-4.24, -2.45, 27.38], [-5.6, -4.67, 26.34], [-5.56, -9.24, 43.1], [-6.9, -6.97, 42.26], [-8.24, -4.71, 41.28], [-6.9, -6.98, 39.44], [-8.24, -4.71, 38.51], [-5.57, -9.24, 37.57], [-8.24, -4.71, 35.7], [-5.57, -9.24, 34.77], [-6.91, -6.98, 33.83], [-5.57, -9.24, 31.96], [-6.91, -6.97, 31.06], [-8.25, -4.71, 30.07], [-6.89, -6.99, 28.21], [-4.24, -6.94, 27.37], [-5.61, -9.14, 26.28], [-9.57, -6.97, 43.1], [-2.89, -4.71, 42.26], [-4.23, -2.44, 41.28], [-2.89, -4.71, 39.44], [-4.23, -2.44, 38.51], [-9.58, -6.98, 37.57], [-4.23, -2.44, 35.7], [-9.58, -6.97, 34.77], [-2.9, -4.71, 33.83], [-9.57, -6.97, 31.96], [-2.89, -4.71, 31.08], [-4.25, -2.43, 30.11], [-2.91, -4.7, 28.25], [-8.24, -4.73, 27.29], [-9.6, -7.02, 26.49], [-5.56, -0.17, 43.1], [-10.91, -9.24, 42.26], [-4.23, -6.97, 41.28], [-10.9, -9.24, 39.44], [-4.23, -6.97, 38.51], [-5.57, -0.17, 37.57], [-4.23, -6.97, 35.7], [-5.57, -0.17, 34.77], [-10.91, -9.24, 33.83], [-5.57, -0.17, 31.96], [-10.92, -9.24, 31.06], [-4.25, -6.97, 30.11], [-10.93, -9.25, 28.21], [-8.24, -9.28, 27.31], [-5.6, -0.21, 26.42]], "relaxed_positions_A": [[-8.02, -6.1, 7.98], [-6.01, -1.59, 7.3], [-6.01, -2.82, 9.42], [-8.02, -4.24, 9.53], [-8.01, -5.68, 11.54], [-6.01, -1.44, 11.5], [-6.01, -2.83, 13.52], [-8.01, -4.25, 13.52], [-8.01, -5.67, 15.52], [-6.01, -1.42, 15.52], [-6.01, -2.83, 17.53], [-8.01, -4.25, 17.53], [-8.02, -5.71, 19.49], [-6.03, -1.4, 19.53], [-6.03, -2.79, 21.56], [-8.03, -4.21, 21.45], [-8.07, -6.0, 23.03], [-6.03, -1.7, 23.73], [-4.01, -6.1, 7.98], [-2.01, -1.59, 7.3], [-2.0, -2.82, 9.42], [-4.01, -4.24, 9.53], [-4.01, -5.68, 11.54], [-2.0, -1.44, 11.5], [-2.0, -2.83, 13.52], [-4.01, -4.25, 13.52], [-4.01, -5.67, 15.52], [-2.0, -1.42, 15.52], [-2.0, -2.83, 17.53], [-4.01, -4.25, 17.53], [-4.02, -5.71, 19.48], [-2.01, -1.4, 19.51], [-2.02, -2.81, 21.51], [-4.03, -4.22, 21.43], [-4.02, -6.02, 23.01], [-2.07, -1.63, 23.6], [-4.01, -0.43, 7.98], [-6.01, -7.25, 7.3], [-6.01, -8.49, 9.42], [-8.02, -9.91, 9.53], [-4.01, -0.01, 11.54], [-6.01, -7.11, 11.5], [-6.01, -8.5, 13.52], [-8.01, -9.92, 13.52], [-8.01, -11.33, 15.52], [-6.01, -7.08, 15.52], [-6.01, -8.5, 17.53], [-8.01, -9.92, 17.53], [-4.02, 0.01, 19.52], [-6.02, -7.15, 19.57], [-5.98, -8.54, 21.64], [-8.04, -9.92, 21.56], [-4.07, -0.5, 23.04], [-6.05, -7.12, 23.69], [-8.02, -0.43, 7.98], [-10.02, -7.25, 7.3], [-10.02, -8.49, 9.42], [-4.01, -9.91, 9.53], [-8.01, -0.01, 11.54], [-10.02, -7.11, 11.5], [-10.02, -8.5, 13.52], [-4.01, -9.92, 13.52], [-4.01, -11.33, 15.52], [-10.02, -7.08, 15.52], [-10.02, -8.5, 17.53], [-4.01, -9.92, 17.53], [-0.01, 0.04, 19.61], [-10.04, -7.14, 19.56], [-10.09, -8.56, 21.6], [-4.03, -10.03, 21.78], [-8.06, -0.28, 23.87], [-10.05, -7.21, 23.66], [-1.52, -2.4, 43.11], [-2.86, -0.14, 42.26], [-8.21, -9.2, 41.29], [-2.86, -0.14, 39.44], [-8.21, -9.2, 38.51], [-1.53, -2.4, 37.58], [-8.21, -9.2, 35.71], [-1.53, -2.4, 34.77], [-2.87, -0.14, 33.84], [-1.53, -2.4, 31.97], [-2.83, -0.13, 31.0], [-8.23, -9.19, 30.05], [-2.86, -0.09, 28.12], [-0.13, 0.16, 26.12], [-1.67, -2.63, 26.19], [-5.53, -4.67, 43.11], [-6.87, -2.4, 42.26], [-0.19, -0.14, 41.29], [-6.87, -2.41, 39.44], [-0.19, -0.14, 38.51], [-5.54, -4.67, 37.58], [-0.19, -0.14, 35.71], [-5.54, -4.67, 34.77], [-6.87, -2.4, 33.84], [-5.53, -4.67, 31.97], [-6.89, -2.38, 30.99], [-0.2, -0.14, 30.32], [-6.78, -2.49, 28.15], [-4.17, -2.38, 27.4], [-5.53, -4.6, 26.2], [-5.53, -9.2, 43.11], [-6.87, -6.94, 42.26], [-8.21, -4.67, 41.29], [-6.87, -6.94, 39.44], [-8.21, -4.67, 38.51], [-5.54, -9.21, 37.58], [-8.21, -4.67, 35.71], [-5.54, -9.2, 34.77], [-6.87, -6.94, 33.84], [-5.53, -9.2, 31.97], [-6.89, -6.94, 31.05], [-8.23, -4.68, 30.08], [-6.84, -6.9, 28.23], [-4.21, -6.86, 27.34], [-5.7, -8.85, 26.02], [-9.54, -6.94, 43.11], [-2.86, -4.67, 42.26], [-4.2, -2.4, 41.29], [-2.86, -4.67, 39.44], [-4.2, -2.4, 38.51], [-9.55, -6.94, 37.58], [-4.2, -2.4, 35.71], [-9.54, -6.94, 34.77], [-2.87, -4.67, 33.84], [-9.54, -6.94, 31.97], [-2.87, -4.67, 31.08], [-4.19, -2.4, 30.12], [-2.88, -4.66, 28.27], [-8.2, -4.64, 27.29], [-9.54, -6.93, 26.45], [-5.53, -0.14, 43.11], [-10.88, -9.2, 42.26], [-4.2, -6.94, 41.29], [-10.87, -9.21, 39.44], [-4.2, -6.94, 38.51], [-5.54, -0.14, 37.58], [-4.2, -6.94, 35.71], [-5.54, -0.14, 34.77], [-10.88, -9.21, 33.84], [-5.53, -0.14, 31.97], [-10.9, -9.24, 30.97], [-4.22, -6.94, 30.09], [-10.91, -9.18, 28.0], [-8.19, -9.21, 27.3], [-5.31, -0.15, 26.19]], "largest_force_eV_per_A": 0.033}, "notes_on_the_results": {"warnings": ["The joined cell has rearranged, moving an atom of S in Na₂S by 1.2 Å, and another search could end elsewhere."]}, "run_times": ["structure search with the learned potential PET-MAD and D3 (147 atoms): 155 s on 16 vCPUs (Intel Xeon).", "r²SCAN+rVV10 potentials and edges of a bulk crystal in our DFT code, 2 runs (2 to 3 atoms): 4 s each on 16 vCPUs (AMD EPYC).", "HSE06 band edges of a bulk crystal in our DFT code, 2 runs (2 to 3 atoms): 6 s each on 16 vCPUs (AMD EPYC).", "r²SCAN+rVV10 relaxation of a slab in our DFT code, 3 runs (72 to 147 atoms): 27 to 269 s each on 16 vCPUs (AMD EPYC, Intel Xeon).", "r²SCAN+rVV10 single point of a slab in our DFT code, 3 runs (72 to 147 atoms): 29 to 120 s each on 16 vCPUs (AMD EPYC, Intel Xeon)."]}